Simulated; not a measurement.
{"material": "Pnma Fe₃C(110) on R-3m KNdS₂(10-14)", "family": "metals on semiconductors and insulators", "design": {"substrate": "KNdS2", "film": "Fe3C", "fit": 1}, "method": "One abrupt interface between two stoichiometric slabs in vacuum, at 0 K, with the film strained to the substrate. Indices are on the axes of each space group's standard setting. Each crystal was relaxed beforehand in r²SCAN+rVV10 in VASP. The learned potential PET-MAD ranked its faces and endings, and with D3 chose the arrangement, and but for magnetic metals and some other magnets set the film's thinning and inner displacements and each slab's far face, which DFT holds as they are. r²SCAN+rVV10 in our DFT code (PAW, 480 eV, dipole correction) relaxed up to 6 Å on each side of the interface, and the same atoms of each slab alone, for up to three pairs of endings. The values are those of the pair with the highest work of separation less the cost of its two cuts, which is the potential's less what the bare slabs gain in DFT. Band edges are those of the unstrained bulk crystals in HSE06, plus any spin–orbit shift from r²SCAN in VASP, lined up by the atoms' potentials in each slab's middle, and followed to the interface along any field there.", "check_against_measurements": {"summary": "The barriers were compared with published measurements on 249 pairs, whatever face was measured and with a pair's two barriers related by its measured gap, and were 0.45 eV off for electrons and 0.53 for holes (root mean square), with the largest misses on wide gaps. Their differences between two substrates under one metal beat predicting none, though for electrons only narrowly without the gaps of over 5 eV, but those between two metals on one substrate didn't: they were 0.44 eV off against 0.38, though 70% of those measured at 0.2 eV or more had the right sign. The works were compared with those of 62 pairs, mostly from liquid drops on ceramics or glass and then raised by 28% (the median by which the solid metals' calculated surface energies exceed their liquids' measured surface tensions), and were 0.76 J/m² too high on average, most of all on nitrides, SiC and diamond, and their differences were worse than predicting none (1.04 against 0.54 J/m²). The dipole is unchecked. Where two metals' barriers were calculated to differ by 0.65 eV or more, the measured difference was typically a third of that, so a ranking of metals is the calculation's, and may not hold in real contacts. The 25 electron barriers that were calculated at 0.6 eV or less, with 1.5 eV or more for holes, were 0.5 eV too low on average. About a fifth of the library was added after this comparison: most of its magnets, ordered alloys and semimetals, every crystal of over 24 atoms, and those with Pr, Nd or a noble gas. Eleven electron barriers with those metals, seven of them Cr's, were then 0.77 eV off, or 0.43 without Cr on BN, which was 2.2 eV too low. Three more were stopped unfinished.", "properties": {"electron barrier": {"bar": "missed, with an error in a change of substrate of 0.63 eV, against a bar of 0.40 and 1.31 for predicting no change", "least_change_taken_as_resolved": "0.65 eV"}, "hole barrier": {"bar": "missed, with an error in a change of substrate of 0.80 eV, against a bar of 0.40 and 1.71 for predicting no change", "least_change_taken_as_resolved": "0.8 eV"}}, "failed": {"a barrier's change between two metals on one substrate": "an error of 0.44 eV, against a bar of 0.40 and 0.38 for predicting no change", "work of separation": "an error in a change of 1.04 J/m², against a bar of 0.45 and 0.54 for predicting no change"}}, "known_limit": "Against measurements of liquid metals on crystals with a gap, this method's works of separation did worse than predicting no change. They are those of ideal, clean faces, and can be many times the measured ones, above all on diamond, SiC and nitrides.", "warnings": ["r²SCAN often makes a magnetic metal's moments too large, as it may Fe₃C's.", "The 4f electrons of Nd are held in the core, as for a trivalent atom, by pslibrary's PAW files with an added f projector that was set by agreement with VASP.", "In real KNdS₂, 4f levels can lie inside this gap, which may then be narrower, and neither code has them.", "Nothing tests how far the two crystals would react in time, or whether this interface could be grown. Other faces, endings or oxygen contents can give very different values."], "substrate": {"formula": "KNdS2", "space_group": "R-3m", "lattice_lengths_A": [4.172, 4.172, 21.868], "face": "(10-14)", "cells_in_the_ending": 1, "outer_planes_before_relaxing": "KNdS, S at 0.3 Å", "on_the_relaxed_bare_face": "each element's outermost atom lies at a depth of 0.0 Å for S, 0.0 Å for K and 0.3 Å for Nd", "hse06_gap_eV": 3.07, "r2scan_rvv10_gap_without_spin_orbit_coupling_eV": 2.53, "spin_orbit_coupling_included": true, "bare_ionisation_energy_eV": 5.38, "bare_electron_affinity_eV": 2.31}, "film": {"formula": "Fe3C", "space_group": "Pnma", "lattice_lengths_A": [5.168, 6.52, 4.538], "face": "(110)", "cells_in_the_ending": 1, "outer_planes_before_relaxing": "FeC, Fe₃ at 0.5 Å, Fe at 0.7 Å, FeC at 1.1 Å", "on_the_relaxed_bare_face": "each element's outermost atom lies at a depth of 0.0 Å for Fe and 0.1 Å for C", "note": "The lattice lengths are the unstrained crystal's, and the bare levels the strained film's.", "bare_work_function_eV": 4.48}, "fit": "2 cells of Fe₃C(110) on 2 of KNdS₂(10-14), with [1-10] along [1-210], in 72.9 Å² and 144 atoms; the film is strained by +0.3% and −3.7% in the plane and +1.9% along its normal", "values": {"electron_barrier_eV": 0.84, "hole_barrier_eV": 2.24, "work_of_separation_J_per_m2": 1.44, "shortest_distance_across_A": 2.27, "interface_dipole_eV": 1.33}, "standard_errors": {}, "definitions": {"electron_barrier_eV": "The substrate's conduction edge less the Fermi level.", "hole_barrier_eV": "The Fermi level less the substrate's valence edge.", "work_of_separation_J_per_m2": "The energy to part the interface into two relaxed slabs, with the film still strained.", "shortest_distance_across_A": "The shortest distance between an atom of the substrate and one of the film.", "interface_dipole_eV": "How far joining raises the film's levels against the substrate's, from where a common vacuum level puts them."}, "search": ["the learned potential PET-MAD, with D3's dispersion, relaxed 48 placings of 3 pairs of endings, and has a work of separation of 1.94 J/m² for this one", "KNdS₂ ends, before relaxing and in one cell of its face, in KNdS, S at 0.3 Å", "Fe₃C ends, before relaxing and in one cell of its face, in FeC, Fe₃ at 0.5 Å, Fe at 0.7 Å, FeC at 1.1 Å", "the potential has no spin, and was given La in place of Nd and Cr in place of Fe", "in the search, magnetic Fe₃C kept its bulk's structure throughout"], "other_endings": ["in the same DFT with Fe₃C ending in Fe, FeC at 0.9 Å, Fe₃ at 1.4 Å, Fe at 1.6 Å, which ranks 0.51 J/m² behind: electron barrier 1.17 eV, hole barrier 1.90 eV, dipole +0.55 eV and work of separation 1.37 J/m², with a bare work function of 4.04 eV for Fe₃C and Fe–S nearest across (its joined cell's furthest atom, of C, moved 0.35 Å)", "in the same DFT with Fe₃C ending in C, Fe₃ at 0.5 Å, Fe at 0.7 Å, FeC at 1.0 Å, which ranks 0.70 J/m² behind: electron barrier 0.86 eV, hole barrier 2.22 eV, dipole +1.63 eV and work of separation 1.01 J/m², with a bare work function of 4.79 eV for Fe₃C and Fe–S nearest across (its joined cell's furthest atom, of C, moved 0.61 Å)"], "bonding": "shortest distance across 2.27 Å (Fe–S, the film's atom first); contacts within 1.17 times their covalent radii and 0.7 Å of both atoms' shortest: Fe–S 8.2 per nm² at 2.27–2.75 Å, C–Nd 2.7 per nm² at 2.68–2.72 Å, C–K 1.4 per nm² at 2.89 Å, Fe–Nd 5.5 per nm² at 2.95–3.19 Å, Fe–K 5.5 per nm² at 3.22–3.80 Å", "magnetism": ["bulk Fe₃C is ferromagnetic, with 2.4 to 2.5 µB on Fe and 7.0 µB for each formula unit, which came lowest from 7 collinear starts in VASP's r²SCAN before it was relaxed, by 139 meV for each magnetic atom; longer and non-collinear orders weren't tried, and the real crystal's may differ", "in our DFT code's spheres, which differ from VASP's, its magnetic atoms nearest the interface have 2.3 to 2.8 µB on Fe, against 2.4 to 2.9 µB on Fe at the bare face; inside the slab they have 2.2 to 2.3 µB on Fe", "with spins started as in the bulk, the joined cell has 170.9 µB, and its parts 171.7"], "moments_of_the_structures_atoms_bohr_magnetons": [0.0, 0.0, 0.0, 0.0, 0.0, 0.0, 0.0, 0.0, 0.0, 0.0, 0.0, 0.0, 0.0, 0.0, 0.0, 0.0, 0.0, 0.0, 0.0, 0.0, 0.03, 0.0, -0.03, 0.03, 0.0, 0.0, 0.0, 0.0, 0.0, 0.0, 0.0, 0.0, 0.0, 0.0, 0.0, 0.0, 0.0, 0.0, -0.0, 0.0, 0.0, 0.0, 0.0, 0.0, 0.03, -0.0, -0.04, 0.05, 2.74, -0.22, 2.71, 2.56, 2.65, 2.46, -0.16, 2.26, 2.32, -0.16, 2.36, 2.26, 2.31, 2.36, -0.18, 2.26, 2.28, -0.17, 2.36, 2.27, 2.3, 2.36, -0.16, 2.28, 2.29, -0.17, 2.38, 2.36, 2.26, 2.36, -0.17, 2.24, 2.25, -0.18, 2.39, 2.35, 2.25, 2.61, -0.16, 2.02, 2.09, -0.14, 2.26, 2.58, 2.58, 2.76, -0.19, 2.56, 2.74, -0.22, 2.71, 2.56, 2.65, 2.46, -0.16, 2.25, 2.32, -0.16, 2.37, 2.26, 2.3, 2.35, -0.18, 2.26, 2.27, -0.17, 2.37, 2.27, 2.27, 2.36, -0.17, 2.24, 2.25, -0.17, 2.39, 2.27, 2.26, 2.39, -0.17, 2.23, 2.19, -0.17, 2.5, 2.37, 2.15, 2.48, -0.15, 2.0, 2.01, -0.08, 2.27, 2.62, 2.66, 2.56, -0.14, 2.64], "structure": {"cell_A": [[8.344, 0.0, 0.0], [0.0, 8.737, 0.0], [0.0, 0.0, 43.2]], "symbols": "S K Nd S S K Nd S S K Nd S S K Nd S S K Nd S S K Nd S S K Nd S S K Nd S S K Nd S S K Nd S S K Nd S S K Nd S Fe C Fe Fe Fe Fe C Fe Fe C Fe Fe Fe Fe C Fe Fe C Fe Fe Fe Fe C Fe Fe C Fe Fe Fe Fe C Fe Fe C Fe Fe Fe Fe C Fe Fe C Fe Fe Fe Fe C Fe Fe C Fe Fe Fe Fe C Fe Fe C Fe Fe Fe Fe C Fe Fe C Fe Fe Fe Fe C Fe Fe C Fe Fe Fe Fe C Fe Fe C Fe Fe Fe Fe C Fe Fe C Fe Fe Fe Fe C Fe", "substrate_atoms": 48, "positions_from_the_learned_potential_A": [[0.0, 1.05, 7.07], [2.09, 7.38, 7.13], [2.09, 2.89, 7.33], [0.0, 4.92, 7.37], [2.09, 3.07, 10.14], [8.34, 0.68, 10.26], [8.34, 5.09, 10.24], [2.08, 7.04, 10.4], [0.0, 5.18, 13.18], [2.09, 2.76, 13.33], [2.09, 7.13, 13.33], [0.0, 0.34, 13.49], [2.09, 7.17, 16.19], [0.0, 4.75, 16.35], [0.0, 0.38, 16.35], [2.09, 2.33, 16.5], [8.32, 0.47, 19.28], [2.08, 6.78, 19.33], [2.08, 2.46, 19.45], [8.28, 4.39, 19.67], [2.04, 2.42, 22.29], [0.1, 0.14, 22.37], [0.09, 4.57, 22.66], [2.07, 6.48, 22.36], [4.17, 1.05, 7.07], [6.26, 7.38, 7.13], [6.26, 2.89, 7.33], [4.17, 4.92, 7.37], [6.26, 3.07, 10.14], [4.17, 0.68, 10.26], [4.17, 5.09, 10.24], [6.25, 7.04, 10.4], [4.17, 5.18, 13.18], [6.26, 2.76, 13.33], [6.26, 7.13, 13.33], [4.17, 0.34, 13.49], [6.26, 7.17, 16.19], [4.17, 4.75, 16.35], [4.17, 0.38, 16.35], [6.26, 2.33, 16.5], [4.2, 0.48, 19.27], [6.27, 6.8, 19.36], [6.27, 2.44, 19.33], [4.24, 4.39, 19.63], [6.45, 2.37, 23.26], [4.18, 0.1, 22.3], [4.16, 4.52, 22.6], [6.46, 6.55, 23.33], [1.41, 0.87, 36.13], [8.14, 8.4, 36.08], [3.69, 0.11, 35.72], [6.21, 0.1, 35.62], [5.1, 6.66, 35.51], [7.61, 6.66, 35.41], [3.16, 6.22, 35.05], [1.55, 7.42, 35.0], [8.14, 0.1, 34.06], [6.53, 1.31, 34.02], [2.08, 0.87, 33.66], [4.6, 0.87, 33.56], [3.49, 7.42, 33.45], [6.0, 7.42, 33.34], [1.55, 7.86, 32.98], [8.29, 6.66, 32.94], [6.53, 0.87, 32.0], [4.92, 8.4, 31.95], [0.47, 0.11, 31.6], [2.99, 0.1, 31.49], [1.88, 6.66, 31.38], [4.39, 6.66, 31.28], [8.29, 6.22, 30.92], [6.68, 7.42, 30.88], [4.92, 0.1, 29.94], [3.31, 1.31, 29.89], [7.2, 0.87, 29.53], [1.38, 0.87, 29.43], [0.27, 7.42, 29.32], [2.78, 7.42, 29.22], [6.68, 7.86, 28.86], [5.07, 6.66, 28.81], [3.31, 0.87, 27.87], [1.7, 8.4, 27.83], [5.59, 0.11, 27.47], [8.11, 0.1, 27.37], [7.0, 6.66, 27.26], [1.17, 6.66, 27.15], [5.07, 6.22, 26.79], [3.46, 7.42, 26.75], [1.7, 0.1, 25.81], [0.09, 1.31, 25.76], [3.98, 0.87, 25.41], [6.5, 0.87, 25.3], [5.39, 7.42, 25.19], [7.91, 7.42, 25.09], [3.46, 7.86, 24.73], [1.85, 6.66, 24.69], [1.41, 5.24, 36.13], [8.14, 4.04, 36.08], [3.69, 4.47, 35.72], [6.21, 4.47, 35.62], [5.1, 2.29, 35.51], [7.61, 2.29, 35.41], [3.16, 1.85, 35.05], [1.55, 3.05, 35.0], [8.14, 4.47, 34.06], [6.53, 5.67, 34.02], [2.08, 5.23, 33.66], [4.6, 5.24, 33.56], [3.49, 3.05, 33.45], [6.0, 3.05, 33.34], [1.55, 3.49, 32.98], [8.29, 2.29, 32.94], [6.53, 5.24, 32.0], [4.92, 4.04, 31.95], [0.47, 4.47, 31.6], [2.99, 4.47, 31.49], [1.88, 2.29, 31.38], [4.39, 2.29, 31.28], [8.29, 1.85, 30.92], [6.68, 3.05, 30.88], [4.92, 4.47, 29.94], [3.31, 5.67, 29.89], [7.2, 5.23, 29.53], [1.38, 5.24, 29.43], [0.27, 3.05, 29.32], [2.78, 3.05, 29.22], [6.68, 3.49, 28.86], [5.07, 2.29, 28.81], [3.31, 5.24, 27.87], [1.7, 4.04, 27.83], [5.59, 4.47, 27.47], [8.11, 4.47, 27.37], [7.0, 2.29, 27.26], [1.17, 2.29, 27.15], [5.07, 1.85, 26.79], [3.46, 3.05, 26.75], [1.7, 4.47, 25.81], [0.09, 5.67, 25.76], [3.98, 5.23, 25.41], [6.5, 5.24, 25.3], [5.39, 3.05, 25.19], [7.91, 3.05, 25.09], [3.46, 3.49, 24.73], [1.85, 2.29, 24.69]], "relaxed_positions_A": [[0.0, 1.05, 7.07], [2.09, 7.38, 7.13], [2.09, 2.89, 7.33], [0.0, 4.92, 7.37], [2.09, 3.07, 10.14], [8.34, 0.68, 10.26], [8.34, 5.09, 10.24], [2.08, 7.04, 10.4], [0.0, 5.18, 13.18], [2.09, 2.76, 13.33], [2.09, 7.13, 13.33], [0.0, 0.34, 13.49], [2.09, 7.17, 16.19], [0.0, 4.75, 16.35], [0.0, 0.38, 16.35], [2.09, 2.33, 16.5], [8.34, 0.42, 19.19], [2.08, 6.7, 19.22], [2.08, 2.4, 19.32], [8.32, 4.31, 19.56], [2.05, 2.26, 22.12], [0.03, -0.02, 22.27], [0.1, 4.35, 22.51], [2.12, 6.25, 22.16], [4.17, 1.05, 7.07], [6.26, 7.38, 7.13], [6.26, 2.89, 7.33], [4.17, 4.92, 7.37], [6.26, 3.07, 10.14], [4.17, 0.68, 10.26], [4.17, 5.09, 10.24], [6.25, 7.04, 10.4], [4.17, 5.18, 13.18], [6.26, 2.76, 13.33], [6.26, 7.13, 13.33], [4.17, 0.34, 13.49], [6.26, 7.17, 16.19], [4.17, 4.75, 16.35], [4.17, 0.38, 16.35], [6.26, 2.33, 16.5], [4.17, 0.42, 19.17], [6.26, 6.73, 19.4], [6.26, 2.38, 19.4], [4.2, 4.3, 19.54], [6.25, 2.37, 22.36], [4.15, -0.06, 22.17], [4.13, 4.27, 22.47], [6.36, 6.31, 22.92], [1.5, 0.51, 35.93], [8.24, 8.05, 35.88], [3.79, -0.25, 35.52], [6.3, -0.25, 35.42], [5.19, 6.3, 35.31], [7.71, 6.3, 35.21], [3.26, 5.86, 34.85], [1.65, 7.06, 34.8], [8.24, -0.25, 33.87], [6.63, 0.95, 33.82], [2.18, 0.51, 33.46], [4.69, 0.51, 33.36], [3.58, 7.06, 33.25], [6.1, 7.06, 33.15], [1.65, 7.5, 32.79], [8.38, 6.3, 32.74], [6.63, 0.51, 31.8], [5.02, 8.05, 31.76], [0.57, -0.25, 31.4], [3.08, -0.25, 31.3], [1.97, 6.3, 31.18], [4.49, 6.3, 31.08], [8.38, 5.86, 30.72], [6.77, 7.06, 30.68], [5.02, -0.25, 29.74], [3.4, 0.94, 29.71], [7.3, 0.54, 29.31], [1.46, 0.48, 29.26], [0.36, 7.03, 29.08], [2.88, 7.06, 29.04], [6.78, 7.5, 28.68], [5.16, 6.31, 28.62], [3.38, 0.46, 27.76], [1.8, 7.97, 27.63], [5.68, -0.25, 27.27], [8.26, -0.24, 27.15], [7.03, 6.4, 27.03], [1.32, 6.16, 26.87], [5.16, 5.91, 26.64], [3.56, 7.07, 26.61], [1.77, -0.28, 25.64], [0.26, 0.98, 25.42], [4.09, 0.68, 25.34], [6.7, 0.51, 25.23], [5.28, 7.12, 24.85], [8.1, 6.97, 24.95], [3.38, 7.74, 24.8], [2.17, 6.26, 24.42], [1.5, 4.88, 35.93], [8.24, 3.68, 35.88], [3.79, 4.12, 35.52], [6.3, 4.12, 35.42], [5.19, 1.93, 35.31], [7.71, 1.93, 35.21], [3.26, 1.49, 34.85], [1.65, 2.7, 34.8], [8.24, 4.12, 33.87], [6.63, 5.32, 33.82], [2.18, 4.88, 33.46], [4.69, 4.88, 33.36], [3.58, 2.7, 33.25], [6.1, 2.69, 33.15], [1.65, 3.13, 32.79], [8.38, 1.93, 32.74], [6.63, 4.88, 31.8], [5.02, 3.68, 31.76], [0.57, 4.12, 31.4], [3.08, 4.12, 31.3], [1.97, 1.93, 31.18], [4.49, 1.93, 31.08], [8.38, 1.49, 30.72], [6.77, 2.7, 30.68], [5.02, 4.12, 29.74], [3.41, 5.29, 29.7], [7.3, 4.91, 29.33], [1.49, 4.87, 29.25], [0.36, 2.69, 29.12], [2.87, 2.71, 29.06], [6.78, 3.11, 28.71], [5.16, 1.94, 28.64], [3.46, 4.83, 27.74], [1.81, 3.72, 27.61], [5.77, 4.08, 27.24], [8.26, 4.23, 27.17], [7.13, 1.97, 27.11], [1.3, 1.91, 26.98], [5.27, 1.59, 26.64], [3.61, 2.66, 26.66], [1.92, 4.06, 25.59], [0.33, 5.01, 25.14], [4.16, 4.8, 25.38], [6.62, 5.0, 25.04], [5.56, 2.68, 24.83], [8.04, 2.9, 25.11], [3.55, 3.04, 24.79], [1.95, 1.92, 24.46]], "largest_force_eV_per_A": 0.069}, "run_times": ["structure search with the learned potential PET-MAD and D3 (144 atoms): 320 s on 16 vCPUs (AMD EPYC).", "r²SCAN+rVV10 potentials and edges of a bulk crystal in our DFT code (4 atoms): 8 s on 16 vCPUs (Intel Xeon).", "HSE06 band edges of a bulk crystal in our DFT code (4 atoms): 13 s on 16 vCPUs (AMD EPYC).", "r²SCAN+rVV10 relaxation of a slab in our DFT code, 8 runs (48 to 144 atoms): 56 to 2,891 s each on 16 vCPUs (AMD EPYC, Intel Xeon).", "r²SCAN+rVV10 single point of a slab in our DFT code, 3 runs (144 atoms): 349 to 462 s each on 60 vCPUs (AMD EPYC, Intel Xeon).", "r²SCAN+rVV10 single point of a slab in our DFT code, 4 runs (48 to 96 atoms): 50 to 505 s each on 16 vCPUs (AMD EPYC, Intel Xeon)."]}